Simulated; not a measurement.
{"formula": "Cs2HfCl8", "space_group": "C2/m", "property": "Bader charges", "method": {"name": "r²SCAN+rVV10, with Bader's analysis of the density", "program": "our DFT code", "known_error": "In our tests on over 100 crystals, our DFT code's and VASP's mean charges of an element differed by 0.01 e in the median, and by about 0.3 e at most, in perchlorates, where our DFT code's match a calculation with all the electrons."}, "notes": ["Sites are numbered by element in the order of the structure's list, and are given only where an element's atoms differ by 0.05 e or more.", "A Bader charge is not an oxidation state: in a salt it's usually smaller, and in an alloy it also counts how the atoms share the space.", "Our own script averages the atoms' charges, and gives any maximum of the density on a bond between two like atoms of a non-metal or metalloid to those atoms.", "The values leave out spin–orbit coupling.", "The remaining notes are on the crystal's structure and ground state.", "The gap of a halide in r²SCAN+rVV10 is typically 25 to 35% too narrow, by our tests."], "caution": "The crystal's structure or ground state is in some doubt; see the notes after the results.", "structure": {"cell": {"a": 16.596, "b": 7.09, "c": 8.621, "beta": 135.08}, "sites": [["Cs", "4i", 0.2645, 0, 0.7895], ["Hf", "2a", 0, 0, 0], ["Cl", "4i", 0.1655, 0, 0.0446], ["Cl", "4i", 0.4135, 0, 0.3768], ["Cl", "8j", 0.0868, 0.243, 0.2792]], "relaxed_in": "r²SCAN+rVV10", "starting_structure": "a guess, made by putting other elements into a known structure and scaling its cell"}, "values": {"mean_charges_e": {"Cs": 0.89, "Hf": 2.5, "Cl": -0.54}, "charges_of_unlike_sites_e": {"Cl1": -0.69, "Cl2": -0.06, "Cl3": -0.7}, "mean_basin_volumes_Å3": {"Cs": 38.7, "Hf": 11.4, "Cl": 31.9}}, "ground_state": {"method": "r²SCAN+rVV10", "program": "our DFT code", "energy_above_hull_meV_per_atom": 52, "magnetic_order": "none"}, "notes_on_the_results": {"notes": ["The basins leave out 4% of the cell, where the density is under 0.001 electrons per bohr³.", "The remaining notes are on the crystal's structure and ground state.", "The crystal's relaxation moved far from the starting structure."]}, "run_times": {"this_property": ["Our DFT code, r²SCAN+rVV10 single point with Bader charges (11 atoms, 120 k-points): 20 s on 16 vCPUs (Intel Xeon)."]}}